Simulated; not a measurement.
{"subject": "Diffusion of the Si interstitial along the coincidence interface of B20 CoSi(001) with Ru(0001)", "series": ["Interstitials diffusing along the coincidence interface of B20 CoSi(001) with Ru(0001), in which the moving element changes", "Diffusion of the Si interstitial along interfaces of CoSi (B20), in which the liner or cap changes"], "method": "Plane-wave PAW r²SCAN, at a cutoff of 510 eV, with no spin–orbit coupling, zero-point energy, tunnelling or entropy. The periodic cell has 180 sites and one defect, 9.8 Å from its images. Its size is fixed, as are the atoms at its second interface, 13.6 Å away through the CoSi and 8.4 Å on the other side. The perfect crystal's cell has 128 sites, and meshes that are about as dense. The perfect crystal's lowest form was also relaxed in r²SCAN in a cell of 432 sites. That changes its lowest energy by -0.32 eV in r²SCAN, and the segregation energies count from there. PBEsol and RPBE take r²SCAN's change. The perfect crystal's barriers are still the smaller cell's. A learned potential proposed the defect's forms and the hops between them, some of several atoms at once, from 4.5 Å into the CoSi, where heights are negative, to 1.0 Å beyond the interface. An optimiser of ours then relaxed on r²SCAN's forces the forms that might be lowest, and the forms and saddles of the lowest routes, aiming at 0.03 eV/Å, on 4 k-points and with a Gaussian smearing of 0.25 eV. Those runs had no spin. Hops in which atoms pass from site to site in a ring round the cell, or that take an antisite about half its width from the rest of the defect, were left out. Each relaxed hop was traced from end to end, in steps that move no atom by more than about 1 Å, so a short one may have no points but its ends and its top. No frequencies were calculated. Each energy is a single point on 26 k-points, with a search for lower electronic states, extrapolated from a smearing of 0.15 eV. There the program solves a few k-points and interpolates to the rest, and the search's trials take a coarser mesh. The other methods are such single points on r²SCAN's deciding structures, on 26 k-points, scaled to their own volume of CoSi: PBEsol (390 eV, lengths × 1.0007) and RPBE (390 eV, lengths × 1.0174). Lengths, charges and moments are r²SCAN's. A route is a chain of hops that carries the defect on without end, at least partly along the named direction, and its migration barrier is its highest point over that defect's lowest form. Forms with Si on the other element's site, beside an extra atom of that, were sought too, and a barrier counts from one if it's lowest. Hops to them weren't sought systematically, though any that turned up count, and that atom wasn't followed away. The clean interface has the crystal's composition, and a strongly bound defect may mean that a real one doesn't. Each migration barrier counts from the lowest state in its own cell, so where the interface binds the mover it can have a higher one than the crystal and still carry more.", "known_errors": "In random cases without a gap, a second search, twice as hard and on another potential, changed the easiest direction's value by 0.03 eV on average (2% of the mean value), and by over 0.1 eV in 4 of 32, and the other direction's by 0.02 eV on average (1% of the mean value), and by over 0.1 eV in 3 of 32. In tests, mostly of metals' grain boundaries, a new search in a cell of about twice the area changed the easiest direction's value by 0.15 eV on average (8% of the mean value), and by over 0.1 eV in 7 of 12, and the other direction's by 0.13 eV on average (6% of the mean value), and by over 0.1 eV in 3 of 11. One ordered boundary or interface at 0 K isn't a real one, which is more disordered and has many routes. ", "lab_check": "This sort missed its lab check, of activation energies along wires' interfaces. Differences between liners or caps were off by 0.39 eV, or 128% of their measured size. Real liners and caps are often amorphous, and ours are crystals.", "clean_interface": {"method": "r²SCAN", "surface_cells_of_wire_and_partner": [5, 15], "angle_between_their_shortest_lattice_vectors_deg": 11.6, "wire_strain_percent": 0, "partner_principal_strains_percent": [2.5, -1.4], "wire_thickness_A": 13.6, "partner_thickness_A": 8.5, "wire_atoms_in_a_full_layer": 20, "wire_atoms_added_at_the_interface": 0, "wires_outer_layers": [{"atoms": 20, "spacing_from_the_partners_first_layer_A": 2.33}], "pairs_across_the_interface": {"Co-Ru": {"shortest_A": 2.32, "within_3.26_A": {"pairs_per_nm2": 27.1, "mean_A": 2.82}}, "Si-Ru": {"shortest_A": 2.28, "within_3.08_A": {"pairs_per_nm2": 25.0, "mean_A": 2.67}}}, "work_of_separation_J_m2": 3.57, "work_of_parting_one_layer_within_the_wire_J_m2": 3.4, "doubts": ["Some of these results are doubtful; see the notes after them."], "found_by": "learned potentials' searches over translations and the number of the wire's formula units, with the lowest forms relaxed in r²SCAN. The orientation and termination were chosen, and the interface was kept sharp.", "notes_on_the_results": {"doubts": ["It has an electronic state 0.23 eV a cell below the one in which it was relaxed."]}}, "doubts": ["Some of these results are doubtful; see the notes after them."], "in_the_perfect_crystal": [{"defect": "the Si interstitial", "searched": {"PET-MAD": {"starts": 164, "forms": 5, "paths": 324}, "r²SCAN": {"forms": 5, "paths": 11, "further_tops_looked_at": 16}}, "forms": [{"form": "A", "antisites": ["Si on Co"], "atoms_between_sites": ["Co"], "Si_atom_farthest_off_a_site": {"neighbours_A": {"Co": [2.04, 2.46, 2.46, 2.46], "Si": [2.27, 2.43, 2.43, 2.43]}, "next_atom_beyond_those_A": 2.78, "Voronoi_volume_A3": 10.9, "from_the_nearest_Si_site_A": 2.07, "Bader_charge_e": 0.74}, "host_atoms_well_off_their_sites": 2, "over_the_lowest_form_eV": {"r²SCAN": 0.0}}, {"form": "B", "atoms_between_sites": ["Si"], "Si_atom_farthest_off_a_site": {"neighbours_A": {"Co": [2.12, 2.32, 2.32, 2.32, 2.47, 2.47, 2.47], "Si": [2.15, 2.15, 2.15]}, "next_atom_beyond_those_A": 3.4, "Voronoi_volume_A3": 8.9, "from_the_nearest_Si_site_A": 1.57}, "host_atoms_well_off_their_sites": 1, "over_the_lowest_form_eV": {"r²SCAN": 0.55}}, {"form": "C", "atoms_between_sites": ["Si", "Si"], "Si_atom_farthest_off_a_site": {"neighbours_A": {"Co": [2.14, 2.21, 2.26, 2.37, 2.38, 2.38], "Si": [2.14, 2.17, 2.19]}, "next_atom_beyond_those_A": 2.99, "Voronoi_volume_A3": 9.0, "from_the_nearest_Si_site_A": 1.23}, "host_atoms_well_off_their_sites": 2, "over_the_lowest_form_eV": {"r²SCAN": 0.59}}, {"form": "D", "antisites": ["Si on Co"], "atoms_between_sites": ["Co"], "Si_atom_farthest_off_a_site": {"neighbours_A": {"Co": [2.03, 2.29, 2.37, 2.42, 2.55], "Si": [2.21, 2.41, 2.44, 2.63, 2.65, 2.66]}, "next_atom_beyond_those_A": 3.22, "Voronoi_volume_A3": 10.2, "from_the_nearest_Si_site_A": 1.82}, "host_atoms_well_off_their_sites": 2, "over_the_lowest_form_eV": {"r²SCAN": 0.75}}, {"form": "E", "antisites": ["Si on Co"], "atoms_between_sites": ["Co", "Si"], "Si_atom_farthest_off_a_site": {"neighbours_A": {"Co": [2.03, 2.2, 2.33, 2.6], "Si": [2.27, 2.43, 2.46, 2.5, 2.51]}, "next_atom_beyond_those_A": 2.85, "Voronoi_volume_A3": 10.3, "from_the_nearest_Si_site_A": 1.98, "Bader_charge_e": 0.61}, "host_atoms_well_off_their_sites": 3, "over_the_lowest_form_eV": {"r²SCAN": 0.78}}], "main_hops": [{"hop": 1, "between_forms": ["C", "C"], "atoms_that_move_A": [["Si", 0.78]], "Si_at_the_top": {"neighbours_A": {"Co": [2.06, 2.08, 2.42, 2.44, 2.47, 2.56], "Si": [2.14, 2.31, 2.33]}, "next_atom_beyond_those_A": 2.69, "Voronoi_volume_A3": 9.6}, "top": "Its higher end, as no barrier was found between the two.", "top_over_its_two_ends_eV": {"r²SCAN": [0.0, 0.0]}, "top_over_the_lowest_form_eV": {"r²SCAN": 0.59}}, {"hop": 2, "between_forms": ["C", "C"], "atoms_that_move_A": [["Si", 1.22], ["Si", 1.15], ["Si", 1.08]], "Si_at_the_top": {"neighbours_A": {"Co": [2.12, 2.13, 2.21, 2.26, 2.43], "Si": [2.12, 2.15, 2.19]}, "next_atom_beyond_those_A": 2.77, "Voronoi_volume_A3": 8.8}, "top_over_its_two_ends_eV": {"r²SCAN": [0.22, 0.22]}, "top_over_the_lowest_form_eV": {"r²SCAN": 0.8}}], "lowest_route_in_any_direction": {"hops_in_a_repeat": 4, "repeat_A": 4.38, "highest_hop": 2, "migration_barrier_eV": {"r²SCAN": 0.8, "PBEsol": 0.77, "RPBE": 0.69}}}], "at_the_interface": [{"defect": "the Si interstitial", "searched": {"PET-MAD": {"starts": 396, "forms": 43, "paths": 584}, "r²SCAN": {"forms": 8, "paths": 4, "further_tops_looked_at": 23}}, "forms": [{"form": "A", "atoms_between_sites": ["Co", "Si", "Si"], "Si_atom_farthest_off_a_site": {"height_A": -0.88, "neighbours_A": {"Co": [2.1, 2.19, 2.43], "Ru": [2.37, 2.49, 2.49], "Si": [2.45, 2.58, 2.59]}, "next_atom_beyond_those_A": 2.88, "Voronoi_volume_A3": 11.1, "from_the_nearest_Si_site_A": 2.21, "Bader_charge_e": 0.91, "moment_muB": -0.01}, "host_atoms_well_off_their_sites": 3, "over_the_lowest_form_eV": {"r²SCAN": 0.0}}, {"form": "B", "atoms_between_sites": ["Si"], "Si_atom_farthest_off_a_site": {"height_A": -0.21, "neighbours_A": {"Co": [2.13, 2.27], "Ru": [2.2, 2.22, 2.38, 2.75], "Si": [2.37, 2.47, 2.63]}, "next_atom_beyond_those_A": 3.04, "Voronoi_volume_A3": 10.5, "from_the_nearest_Si_site_A": 1.95, "Bader_charge_e": 1.17, "moment_muB": -0.0}, "host_atoms_well_off_their_sites": 1, "over_the_lowest_form_eV": {"r²SCAN": 0.24}}, {"form": "C", "atoms_between_sites": ["Si"], "Si_atom_farthest_off_a_site": {"height_A": -0.22, "neighbours_A": {"Co": [2.04, 2.41], "Ru": [2.19, 2.26, 2.27], "Si": [2.45, 2.5, 2.59]}, "next_atom_beyond_those_A": 2.91, "Voronoi_volume_A3": 10.9, "from_the_nearest_Si_site_A": 2.32, "Bader_charge_e": 1.49, "moment_muB": -0.0}, "host_atoms_well_off_their_sites": 1, "over_the_lowest_form_eV": {"r²SCAN": 0.27}}, {"form": "D", "atoms_between_sites": ["Si"], "Si_atom_farthest_off_a_site": {"height_A": -0.22, "neighbours_A": {"Co": [2.04, 2.42], "Ru": [2.19, 2.2, 2.51, 2.56], "Si": [2.45, 2.47, 2.63]}, "next_atom_beyond_those_A": 2.99, "Voronoi_volume_A3": 10.7, "from_the_nearest_Si_site_A": 2.39, "Bader_charge_e": 1.38, "moment_muB": -0.0}, "host_atoms_well_off_their_sites": 1, "over_the_lowest_form_eV": {"r²SCAN": 0.31}}, {"form": "E", "atoms_between_sites": ["Co", "Si", "Si"], "Si_atom_farthest_off_a_site": {"height_A": -0.71, "neighbours_A": {"Co": [2.1, 2.25], "Ru": [2.3, 2.38, 2.72], "Si": [2.42, 2.55, 2.6]}, "next_atom_beyond_those_A": 2.73, "Voronoi_volume_A3": 11.6, "from_the_nearest_Si_site_A": 2.2, "Bader_charge_e": 0.93, "moment_muB": -0.01}, "host_atoms_well_off_their_sites": 3, "over_the_lowest_form_eV": {"r²SCAN": 0.4}}, {"form": "F", "atoms_between_sites": ["Si", "Si"], "Si_atom_farthest_off_a_site": {"height_A": -0.33, "neighbours_A": {"Si": [2.17, 2.35], "Ru": [2.21, 2.25, 2.46], "Co": [2.24, 2.35, 2.49]}, "next_atom_beyond_those_A": 3.04, "Voronoi_volume_A3": 10.9, "from_the_nearest_Si_site_A": 1.38, "moment_muB": -0.01}, "host_atoms_well_off_their_sites": 2, "over_the_lowest_form_eV": {"r²SCAN": 0.59}}, {"form": "G", "atoms_between_sites": ["Si"], "Si_atom_farthest_off_a_site": {"height_A": -0.18, "neighbours_A": {"Co": [2.11, 2.23], "Ru": [2.18, 2.21, 2.41], "Si": [2.42, 2.53, 2.59]}, "next_atom_beyond_those_A": 2.79, "Voronoi_volume_A3": 10.7, "from_the_nearest_Si_site_A": 2.24, "Bader_charge_e": 1.39, "moment_muB": -0.01}, "host_atoms_well_off_their_sites": 1, "over_the_lowest_form_eV": {"r²SCAN": 0.75}}, {"form": "H", "atoms_between_sites": ["Si", "Si"], "Si_atom_farthest_off_a_site": {"height_A": -0.21, "neighbours_A": {"Co": [2.2, 2.24], "Ru": [2.23, 2.24, 2.25], "Si": [2.24, 2.45]}, "next_atom_beyond_those_A": 2.77, "Voronoi_volume_A3": 10.7, "from_the_nearest_Si_site_A": 1.41, "Bader_charge_e": 1.0, "moment_muB": -0.0}, "host_atoms_well_off_their_sites": 2, "over_the_lowest_form_eV": {"r²SCAN": 0.75}}], "main_hops": [{"hop": 1, "between_forms": ["D", "C"], "atoms_that_move_A": [["Si", 0.65]], "Si_at_the_top": {"height_A": -0.22, "neighbours_A": {"Co": [2.04, 2.41], "Ru": [2.19, 2.26, 2.27], "Si": [2.45, 2.5, 2.59]}, "next_atom_beyond_those_A": 2.91, "Voronoi_volume_A3": 10.9, "Bader_charge_e": 1.5, "moment_muB": 0.0}, "top": "Its higher end, as no barrier was found between the two.", "top_over_its_two_ends_eV": {"r²SCAN": [-0.02, 0.01]}, "top_over_the_lowest_form_eV": {"r²SCAN": 0.29}}, {"hop": 2, "between_forms": ["G", "B"], "atoms_that_move_A": [["Si", 2.75]], "Si_at_the_top": {"height_A": -0.25, "neighbours_A": {"Si": [2.13], "Co": [2.15, 2.34], "Ru": [2.16, 2.24, 2.37]}, "next_atom_beyond_those_A": 2.71, "Voronoi_volume_A3": 10.9, "moment_muB": -0.0}, "top_over_its_two_ends_eV": {"r²SCAN": [0.9, 1.41]}, "top_over_the_lowest_form_eV": {"r²SCAN": 1.65}}, {"hop": 3, "between_forms": ["D", "B"], "atoms_that_move_A": [["Si", 2.49], ["Si", 2.36]], "Si_at_the_top": {"height_A": -0.43, "neighbours_A": {"Co": [2.04, 2.34, 2.37], "Ru": [2.24, 2.27], "Si": [2.39]}, "next_atom_beyond_those_A": 2.63, "Voronoi_volume_A3": 11.2, "Bader_charge_e": 1.15, "moment_muB": 0.0}, "top_over_its_two_ends_eV": {"r²SCAN": [1.4, 1.46]}, "top_over_the_lowest_form_eV": {"r²SCAN": 1.7}}, {"hop": 4, "between_forms": ["C", "G"], "atoms_that_move_A": [["Si", 2.67], ["Si", 2.4]], "Si_at_the_top": {"height_A": -0.22, "neighbours_A": {"Co": [2.11, 2.27], "Ru": [2.13, 2.24, 2.44], "Si": [2.32, 2.42]}, "next_atom_beyond_those_A": 2.94, "Voronoi_volume_A3": 10.8, "Bader_charge_e": 1.04, "moment_muB": 0.0}, "top_over_its_two_ends_eV": {"r²SCAN": [1.62, 1.14]}, "top_over_the_lowest_form_eV": {"r²SCAN": 1.89}}], "lowest_route_along_[100]": {"hops_in_a_repeat": 4, "repeat_A": {"[100]": 8.76, "[010]": 4.38}, "highest_hop": 4, "migration_barrier_eV": {"r²SCAN": 1.89, "PBEsol": 1.85, "RPBE": 1.66}}, "lowest_route_along_[010]": {"hops_in_a_repeat": 4, "repeat_A": {"[100]": 8.76, "[010]": 4.38}, "highest_hop": 4, "migration_barrier_eV": {"r²SCAN": 1.89, "PBEsol": 1.85, "RPBE": 1.66}}}], "result": {"in the perfect crystal": {"migration_barrier_eV": {"r²SCAN": 0.8, "PBEsol": 0.77, "RPBE": 0.69}}, "along [100]": {"migration_barrier_eV": {"r²SCAN": 1.89, "PBEsol": 1.85, "RPBE": 1.66}}, "along [010]": {"migration_barrier_eV": {"r²SCAN": 1.89, "PBEsol": 1.85, "RPBE": 1.66}}, "segregation_energy_eV_negative_if_bound": {"r²SCAN": -4.68, "PBEsol": -4.65, "RPBE": -4.31}, "easiest_top_over_the_lowest_state_in_the_perfect_crystal_eV": {"r²SCAN": -2.78, "PBEsol": -2.8, "RPBE": -2.66}, "easiest_direction_less_the_perfect_crystal_eV": {"r²SCAN": 1.09, "PBEsol": 1.08, "RPBE": 0.97}, "agreement": "The methods agree on the sign. In r²SCAN, PBEsol and RPBE the migration barrier is higher along the interface. They span 0.12 eV, or 11% of the largest.", "with_the_segregation_energy_counted": {"about": "That difference plus the segregation energy is the change in the activation energy of the flux that this defect carries, while it's dilute and in equilibrium with the perfect crystal. A strongly bound one soon fills its sites, and then gains less. Another defect may carry more.", "easiest_direction_less_the_perfect_crystal_eV": {"r²SCAN": -3.59, "PBEsol": -3.57, "RPBE": -3.35}, "agreement": "The methods agree on the sign. In r²SCAN, PBEsol and RPBE that flux has a lower activation energy along the interface. They span 0.24 eV, or 7% of the largest."}, "log10_rates": {"about": "The common logarithm of (kT/h) exp(−E/kT), per second, with that migration barrier as E. The prefactor is assumed, and entropies and correlation are left out, so it may be off by a few powers of ten. It's for a defect that is already there.", "at_100_C": {"easiest direction": {"r²SCAN": -12.6, "PBEsol": -12.1, "RPBE": -9.5, "spread": 3.1}, "perfect crystal": {"r²SCAN": 2.1, "PBEsol": 2.5, "RPBE": 3.6, "spread": 1.5}}, "at_400_C": {"easiest direction": {"r²SCAN": -1.0, "PBEsol": -0.7, "RPBE": 0.7, "spread": 1.7}, "perfect crystal": {"r²SCAN": 7.2, "PBEsol": 7.4, "RPBE": 8.0, "spread": 0.8}}}}, "structures": {"of": "the Si interstitial, at the interface, relaxed in r²SCAN", "cell_A": [[8.7644, 4.3822, 0.0], [-4.3822, 8.7644, 0.0], [-0.4454, -0.5317, 22.0139]], "interface_at_z_A": 11.01, "symbols": "Co Co Co Co Co Co Co Co Co Co Ru Ru Ru Ru Ru Ru Ru Ru Ru Ru Ru Ru Ru Ru Ru Si Si Si Si Si Si Si Si Si Si Co Co Co Co Co Co Co Co Co Co Co Co Co Co Co Co Co Co Co Co Co Co Co Co Co Co Co Co Co Co Co Co Co Co Co Co Co Co Co Co Co Co Co Co Co Co Co Co Co Co Ru Ru Ru Ru Ru Ru Ru Ru Ru Ru Ru Ru Ru Ru Ru Ru Ru Ru Ru Ru Ru Ru Ru Ru Ru Ru Ru Ru Ru Ru Ru Ru Ru Ru Ru Ru Ru Ru Ru Ru Ru Ru Ru Ru Ru Si Si Si Si Si Si Si Si Si Si Si Si Si Si Si Si Si Si Si Si Si Si Si Si Si Si Si Si Si Si Si Si Si Si Si Si Si Si Si Si Si Si Si Si Si Si Si Si Si Si Si", "lowest_form_A": [[6.68, 3.73, 20.37], [-2.05, 3.7, 20.4], [-2.19, 8.23, 20.38], [2.37, 3.61, 20.38], [2.26, 7.99, 20.34], [3.6, 10.25, 21.07], [-0.85, 1.54, 21.2], [-0.76, 5.94, 21.11], [-0.76, 10.26, 21.16], [3.6, 5.9, 21.25], [-1.22, 5.1, 18.37], [-0.61, 2.47, 18.49], [-0.08, -0.17, 18.57], [4.85, 10.35, 18.24], [5.46, 7.74, 18.3], [6.15, 5.04, 18.24], [2.33, 11.25, 18.25], [2.97, 8.65, 18.24], [3.49, 5.97, 18.56], [4.05, 3.34, 18.37], [0.22, 9.46, 18.44], [0.81, 6.86, 18.33], [1.38, 4.23, 18.26], [2.07, 1.66, 18.34], [-1.7, 7.62, 18.25], [1.44, 10.27, 20.3], [5.73, 5.97, 20.32], [-2.85, 5.91, 20.28], [1.26, 1.53, 20.46], [1.52, 5.78, 20.31], [-4.34, 8.02, 21.06], [0.1, 3.7, 20.8], [0.05, 8.06, 20.76], [4.5, 3.64, 21.02], [4.45, 8.05, 20.83], [1.81, 9.83, 0.38], [6.18, 5.48, 0.44], [-2.59, 5.49, 0.39], [1.78, 1.1, 0.49], [1.8, 5.43, 0.41], [-3.85, 7.64, 1.31], [0.54, 3.27, 1.34], [0.54, 7.64, 1.32], [4.94, 3.25, 1.32], [4.93, 7.66, 1.35], [7.1, 4.18, 2.59], [-1.67, 4.2, 2.6], [-1.66, 8.56, 2.59], [2.72, 4.18, 2.6], [2.72, 8.57, 2.59], [3.98, 10.75, 3.5], [-0.4, 1.99, 3.51], [-0.4, 6.37, 3.49], [4.0, 1.98, 3.49], [3.99, 6.38, 3.5], [1.79, 9.83, 4.78], [6.18, 5.46, 4.78], [-2.61, 5.45, 4.78], [1.78, 1.07, 4.77], [1.76, 5.46, 4.74], [-3.88, 7.64, 5.67], [0.52, 3.26, 5.69], [0.52, 7.63, 5.66], [4.91, 3.24, 5.69], [4.9, 7.62, 5.7], [7.08, 4.2, 6.94], [-1.66, 4.17, 6.96], [-1.64, 8.55, 6.89], [2.7, 4.22, 6.77], [2.7, 8.55, 6.96], [3.92, 10.76, 7.88], [-0.35, 2.02, 7.91], [-0.43, 6.35, 7.85], [3.94, 1.93, 7.89], [3.95, 6.31, 7.89], [1.82, 9.8, 9.12], [6.32, 5.37, 9.22], [-2.71, 5.44, 9.06], [1.9, 0.81, 9.02], [2.77, 4.14, 9.06], [-3.81, 7.61, 9.9], [0.39, 3.54, 9.98], [0.63, 7.49, 9.89], [4.84, 3.11, 9.99], [4.93, 7.62, 10.0], [-2.32, 6.3, 11.84], [-1.66, 3.59, 11.78], [7.6, 5.37, 12.09], [3.86, 11.51, 12.04], [4.48, 8.84, 12.13], [5.12, 6.25, 12.14], [5.69, 3.66, 12.13], [1.87, 9.76, 11.91], [2.4, 7.15, 11.92], [3.04, 4.45, 11.88], [3.64, 1.86, 12.16], [-0.24, 8.03, 12.09], [0.41, 5.32, 12.1], [0.91, 2.71, 12.23], [-2.84, 8.89, 11.89], [-1.24, 5.07, 14.1], [-0.67, 2.47, 14.17], [0.01, -0.14, 14.11], [4.95, 10.38, 14.12], [5.57, 7.7, 14.2], [6.12, 5.09, 14.26], [2.31, 11.2, 14.12], [2.88, 8.58, 14.1], [3.46, 5.96, 14.12], [4.08, 3.38, 14.17], [0.3, 9.45, 14.15], [0.87, 6.85, 14.13], [1.48, 4.2, 14.2], [2.05, 1.55, 14.22], [-1.81, 7.7, 14.08], [-2.26, 6.22, 16.2], [-1.68, 3.61, 16.28], [7.75, 5.37, 16.29], [3.86, 11.55, 16.19], [4.45, 8.87, 16.18], [4.98, 6.25, 16.27], [5.61, 3.58, 16.23], [1.82, 9.72, 16.23], [2.42, 7.11, 16.27], [3.02, 4.51, 16.3], [3.62, 1.86, 16.26], [-0.22, 8.0, 16.2], [0.32, 5.39, 16.21], [0.91, 2.72, 16.28], [-2.84, 8.83, 16.27], [2.69, 12.07, 0.46], [7.04, 7.73, 0.49], [-1.7, 7.72, 0.45], [2.7, 3.3, 0.49], [2.66, 7.68, 0.48], [4.04, 9.88, 1.22], [-0.36, 1.13, 1.28], [-0.34, 5.5, 1.22], [-0.32, 9.86, 1.24], [4.06, 5.5, 1.29], [1.85, 10.7, 2.63], [6.23, 6.33, 2.66], [-2.54, 6.33, 2.63], [1.84, 1.94, 2.66], [1.84, 6.33, 2.63], [-3.91, 8.51, 3.45], [0.46, 4.13, 3.45], [0.48, 8.51, 3.44], [4.87, 4.12, 3.45], [4.85, 8.52, 3.46], [2.66, 12.07, 4.82], [-1.72, 3.31, 4.84], [-1.73, 7.68, 4.8], [2.65, 3.29, 4.76], [2.65, 7.68, 4.82], [4.01, 9.88, 5.65], [-0.35, 1.13, 5.65], [-0.36, 5.5, 5.63], [-0.35, 9.89, 5.63], [4.06, 5.5, 5.62], [1.82, 10.72, 7.04], [6.23, 6.3, 7.07], [-2.56, 6.34, 7.0], [1.86, 1.96, 7.02], [1.8, 6.29, 7.05], [-3.99, 8.49, 7.79], [0.58, 4.23, 7.84], [0.47, 8.48, 7.8], [4.83, 4.1, 7.87], [4.83, 8.49, 7.8], [2.68, 12.01, 9.72], [-1.74, 3.29, 9.23], [-1.64, 7.6, 9.43], [2.37, 2.48, 10.34], [2.78, 7.76, 9.3], [3.98, 9.87, 10.06], [-0.11, 1.15, 10.03], [-0.76, 5.46, 10.07], [-0.23, 9.63, 10.05], [4.27, 5.45, 10.08], [1.68, 5.58, 10.13]], "top_of_the_easiest_route_A": [[6.68, 3.73, 20.37], [-2.05, 3.7, 20.4], [-2.19, 8.23, 20.38], [2.37, 3.61, 20.38], [2.26, 7.99, 20.34], [3.6, 10.25, 21.07], [-0.85, 1.54, 21.2], [-0.76, 5.94, 21.11], [-0.76, 10.26, 21.16], [3.6, 5.9, 21.25], [-1.22, 5.1, 18.37], [-0.61, 2.47, 18.49], [-0.08, -0.17, 18.57], [4.85, 10.35, 18.24], [5.46, 7.74, 18.3], [6.15, 5.04, 18.24], [2.33, 11.25, 18.25], [2.97, 8.65, 18.24], [3.49, 5.97, 18.56], [4.05, 3.34, 18.37], [0.22, 9.46, 18.44], [0.81, 6.86, 18.33], [1.38, 4.23, 18.26], [2.07, 1.66, 18.34], [-1.7, 7.62, 18.25], [1.44, 10.27, 20.3], [5.73, 5.97, 20.32], [-2.85, 5.91, 20.28], [1.26, 1.53, 20.46], [1.52, 5.78, 20.31], [-4.34, 8.02, 21.06], [0.1, 3.7, 20.8], [0.05, 8.06, 20.76], [4.5, 3.64, 21.02], [4.45, 8.05, 20.83], [1.83, 9.82, 0.38], [6.2, 5.47, 0.44], [-2.57, 5.48, 0.38], [1.81, 1.09, 0.48], [1.83, 5.42, 0.4], [-3.82, 7.62, 1.31], [0.57, 3.26, 1.35], [0.57, 7.62, 1.32], [4.97, 3.24, 1.32], [4.96, 7.64, 1.35], [7.15, 4.16, 2.59], [-1.62, 4.18, 2.6], [-1.62, 8.54, 2.59], [2.77, 4.16, 2.6], [2.76, 8.55, 2.58], [4.04, 10.73, 3.48], [-0.35, 1.96, 3.5], [-0.35, 6.34, 3.49], [4.04, 1.95, 3.48], [4.04, 6.34, 3.49], [1.86, 9.8, 4.75], [6.25, 5.41, 4.76], [-2.52, 5.43, 4.76], [1.85, 1.03, 4.76], [1.86, 5.42, 4.75], [-3.78, 7.6, 5.68], [0.59, 3.2, 5.67], [0.59, 7.6, 5.65], [4.98, 3.2, 5.66], [4.98, 7.59, 5.67], [7.21, 4.13, 6.94], [-1.6, 4.12, 6.94], [-1.58, 8.52, 6.92], [2.84, 4.09, 6.91], [2.82, 8.53, 6.88], [4.06, 10.71, 7.86], [-0.29, 1.92, 7.89], [-0.35, 6.34, 7.85], [4.06, 1.88, 7.85], [4.12, 6.23, 7.82], [1.91, 9.73, 9.02], [6.4, 5.29, 9.19], [-2.53, 5.35, 9.13], [1.98, 0.94, 9.19], [1.94, 5.29, 8.88], [-3.71, 7.55, 9.9], [0.58, 3.3, 9.96], [0.78, 7.46, 9.91], [4.97, 3.04, 9.94], [4.96, 7.53, 9.94], [-2.35, 6.3, 11.89], [-1.77, 3.65, 11.71], [7.5, 5.42, 12.07], [3.82, 11.54, 12.02], [4.4, 8.85, 12.11], [5.0, 6.26, 12.09], [5.6, 3.67, 12.16], [1.82, 9.95, 11.6], [2.09, 7.59, 12.28], [3.0, 4.31, 11.97], [3.48, 1.87, 12.04], [-0.4, 8.05, 12.03], [0.41, 5.41, 12.05], [0.92, 2.67, 12.15], [-2.96, 8.88, 11.98], [-1.23, 5.08, 14.09], [-0.67, 2.5, 14.11], [-0.06, -0.13, 14.11], [4.91, 10.39, 14.1], [5.54, 7.71, 14.16], [6.08, 5.13, 14.25], [2.27, 11.21, 14.13], [2.93, 8.67, 14.27], [3.42, 5.98, 14.15], [4.04, 3.35, 14.15], [0.24, 9.51, 14.1], [0.75, 6.87, 14.21], [1.44, 4.21, 14.16], [2.01, 1.56, 14.21], [-1.86, 7.72, 14.1], [-2.27, 6.23, 16.2], [-1.69, 3.61, 16.26], [7.72, 5.4, 16.28], [3.84, 11.56, 16.2], [4.5, 8.88, 16.22], [4.97, 6.26, 16.26], [5.59, 3.59, 16.22], [1.77, 9.75, 16.24], [2.39, 7.11, 16.3], [2.99, 4.51, 16.28], [3.6, 1.87, 16.25], [-0.26, 8.04, 16.21], [0.3, 5.37, 16.23], [0.9, 2.74, 16.27], [-2.87, 8.84, 16.27], [2.71, 12.07, 0.45], [7.07, 7.72, 0.49], [-1.68, 7.71, 0.44], [2.72, 3.29, 0.5], [2.68, 7.68, 0.48], [4.08, 9.86, 1.21], [-0.33, 1.12, 1.27], [-0.31, 5.49, 1.21], [-0.3, 9.85, 1.24], [4.08, 5.48, 1.28], [1.9, 10.68, 2.62], [6.27, 6.31, 2.65], [-2.49, 6.31, 2.62], [1.89, 1.93, 2.66], [1.89, 6.3, 2.62], [-3.85, 8.49, 3.44], [0.52, 4.11, 3.45], [0.53, 8.49, 3.44], [4.92, 4.1, 3.45], [4.91, 8.5, 3.45], [2.74, 12.04, 4.81], [-1.66, 3.28, 4.82], [-1.66, 7.66, 4.81], [2.73, 3.26, 4.8], [2.73, 7.66, 4.78], [4.12, 9.86, 5.61], [-0.28, 1.07, 5.63], [-0.29, 5.46, 5.62], [-0.28, 9.84, 5.61], [4.12, 5.44, 5.61], [1.94, 10.68, 6.97], [6.32, 6.25, 7.03], [-2.47, 6.3, 7.03], [1.93, 1.88, 7.02], [1.96, 6.28, 6.92], [-3.81, 8.47, 7.82], [0.52, 4.06, 7.75], [0.55, 8.43, 7.77], [4.99, 4.02, 7.81], [4.96, 8.45, 7.78], [2.81, 11.94, 9.54], [-1.65, 3.18, 9.28], [-1.54, 7.56, 9.62], [2.76, 3.17, 9.31], [2.86, 7.72, 9.04], [4.08, 9.81, 10.02], [-0.12, 1.0, 10.05], [-0.4, 5.34, 9.9], [-0.17, 9.63, 10.0], [2.38, 6.11, 10.78], [4.35, 5.2, 9.96]]}, "notes_on_the_results": {"doubts": ["For the Si interstitial, at the interface: in r²SCAN, the cell without the defect is magnetic, which may be an artefact.", "For the Si interstitial, at the interface: the final single point at its lowest form is magnetic, which lowers it by 0.28 eV in r²SCAN, and it wasn't relaxed in that state.", "For the Si interstitial, at the interface: the final single point at its highest point along [100] is magnetic, which lowers it by 0.17 eV in r²SCAN, and it wasn't relaxed in that state.", "For the Si interstitial, at the interface: the final single point at its highest point along [010] is magnetic, which lowers it by 0.17 eV in r²SCAN, and it wasn't relaxed in that state.", "For the Si interstitial, in the perfect crystal: its lowest form has an atom on another element's site, and might come apart.", "r²SCAN gives CoSi moments here that are probably that functional's error, and which have moved its values at such interfaces by up to about 30%. So the other methods are the better guide."]}, "run_times": ["search for forms and paths on the learned potential PET-MAD (181 atoms): 7,546 s on 16 vCPUs (AMD EPYC).", "r²SCAN relaxations of forms, paths and saddles in the DFT code, 17 runs (181 atoms): 371 to 4,062 s each on 16 vCPUs (AMD EPYC, Intel Xeon).", "search for forms and paths on the learned potential PET-MAD, 19 runs (129 to 181 atoms): 2 to 4,339 s each on 8 vCPUs (AMD EPYC, Intel Xeon).", "r²SCAN single point, with a search for lower electronic states, in the DFT code, in which at least one calculation stopped for want of memory, 12 runs (181 atoms): 5,497 to 15,068 s each on 16 vCPUs (AMD EPYC, Intel Xeon, Intel Xeon 6975P-C).", "r²SCAN single point, with a search for lower electronic states, in the DFT code, 21 runs (129 to 433 atoms): 36 to 363 s each on one H100.", "PBEsol stresses of the perfect crystal, for its lattice, in the DFT code (8 atoms): 11 s on 16 vCPUs (AMD EPYC).", "PBEsol single point, with a search for lower electronic states, in the DFT code, 5 runs (129 to 181 atoms): 20 to 32 s each on one H100.", "RPBE stresses of the perfect crystal, for its lattice, in the DFT code (8 atoms): 11 s on 16 vCPUs (AMD EPYC).", "RPBE single point, with a search for lower electronic states, in the DFT code, 4 runs (129 to 181 atoms): 21 to 38 s each on one H100.", "r²SCAN single point, with a search for lower electronic states, in the DFT code, 2 runs (128 to 180 atoms): 32 to 240 s each on one H200.", "RPBE single point, with a search for lower electronic states, in the DFT code, 2 runs (128 to 180 atoms): 20 to 43 s each on one H200.", "r²SCAN relaxations of forms, paths and saddles in the DFT code, 27 runs (129 atoms): 101 to 3,683 s each on 8 vCPUs (AMD EPYC, AMD EPYC 9755, Intel Xeon).", "PBEsol single point, with a search for lower electronic states, in the DFT code (128 atoms): 32 s on one H200.", "r²SCAN relaxation (129 atoms): 127 s on 8 vCPUs (AMD EPYC).", "r²SCAN relaxation (433 atoms): 21 s on one H100."]}